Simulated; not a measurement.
{"material": "amorphous Si₄₉La₃₈Al₁₃ oxide", "family": "silicate, aluminate and oxynitride glasses", "design": {"Al": 13, "Mg": 0, "Sr": 0, "La": 38, "Y": 0, "Sc": 0, "Ta": 0, "Ti": 0, "nitrogen": 0}, "nominal_atomic_percent": {"Si": 17.85, "La": 13.84, "Al": 4.74, "O": 63.57}, "method": "One small cell of this glass, which a learned potential quenched from the melt. r²SCAN in the DFT code relaxed the atoms without spin, in a cell whose volume the potential had set, and HSE06 was run on the result. A gap lies between a cell's highest filled and lowest empty levels at Γ, so tail and defect states count. The formation energy is from the elements' crystals and O₂ and N₂ molecules, with no correction. The quench is many orders of magnitude faster than any real melt's, and the glass has no hydrogen or pores, so a deposited film may be denser or lighter. This composition may crystallise or unmix when it is really melted.", "check_against_measurements": "None of these values has been checked against measurements.", "atoms_in_the_cell": {"Al": 3, "La": 11, "O": 51, "Si": 15}, "shows_crystalline_order": false, "formation_energy_ev_per_atom": -3.276, "r2scan_gap_ev": 4.452, "hse06_gap_ev": 5.658, "relaxation": {"converged": true, "steps": 6, "energy_change_ev": -0.103, "largest_force_left_ev_per_angstrom": 0.05}, "structure_from_the_learned_potential": {"cubic_cell_side_angstrom": 10.544, "positions_angstrom": {"Al": [[9.439, 9.349, 9.978], [1.785, 2.792, 2.689], [10.491, 2.312, 6.761]], "La": [[8.914, 2.023, 0.199], [7.528, 7.987, 6.861], [4.748, 8.429, 4.314], [0.682, 6.717, 4.871], [0.446, 5.59, 0.981], [5.813, 10.1, 10.441], [5.574, 3.36, 7.722], [5.094, 2.528, 2.585], [7.415, 5.506, 3.901], [2.605, 5.428, 8.239], [0.469, 0.055, 4.286]], "O": [[6.629, 5.831, 10.328], [2.096, 4.788, 2.881], [0.124, 8.265, 3.185], [10.098, 4.017, 6.914], [2.215, 6.771, 10.443], [9.069, 4.698, 0.104], [0.473, 8.99, 5.949], [9.969, 5.155, 3.386], [1.536, 1.796, 6.131], [6.527, 8.133, 8.981], [6.979, 1.153, 1.541], [0.094, 0.071, 10.363], [2.729, 9.143, 1.061], [3.331, 3.784, 6.533], [2.27, 1.482, 9.72], [6.304, 7.044, 5.162], [6.73, 1.207, 6.634], [8.832, 10.004, 2.614], [7.264, 3.358, 9.424], [1.545, 4.081, 9.908], [1.353, 7.2, 7.437], [1.63, 0.914, 2.294], [7.12, 0.973, 4.094], [0.332, 2.647, 3.944], [5.288, 9.485, 6.382], [9.789, 8.622, 8.384], [0.167, 3.248, 1.652], [8.041, 10.398, 10.002], [7.423, 4.196, 6.174], [6.198, 9.427, 2.619], [8.278, 3.274, 2.845], [8.26, 5.547, 8.256], [4.238, 1.431, 6.159], [4.673, 7.696, 10.542], [9.284, 1.482, 5.771], [5.149, 0.705, 8.527], [4.237, 0.561, 1.711], [4.866, 4.822, 3.239], [3.035, 2.963, 1.305], [8.198, 7.329, 2.829], [1.52, 9.898, 8.256], [8.202, 9.714, 5.59], [4.003, 3.496, 9.408], [4.9, 6.024, 8.355], [3.596, 6.904, 2.214], [9.578, 8.161, 0.734], [10.495, 1.636, 8.388], [2.846, 9.729, 3.666], [3.093, 2.499, 4.068], [9.075, 6.234, 5.902], [3.114, 6.466, 4.654]], "Si": [[2.859, 10.386, 2.164], [3.439, 5.617, 3.291], [7.872, 0.729, 5.558], [1.011, 0.643, 9.146], [5.27, 0.423, 6.959], [2.712, 2.979, 10.248], [0.664, 8.678, 7.537], [7.805, 4.878, 9.7], [2.985, 2.425, 5.711], [7.28, 0.055, 2.728], [8.743, 4.899, 6.801], [5.668, 6.871, 9.492], [9.277, 8.383, 2.331], [3.23, 7.62, 0.789], [9.845, 3.551, 3.063]]}}, "structure_relaxed_by_dft": {"cubic_cell_side_angstrom": 10.544, "positions_angstrom": {"Al": [[9.407, 9.361, 9.971], [1.788, 2.786, 2.683], [10.503, 2.334, 6.724]], "La": [[8.893, 2.008, 0.258], [7.547, 8.01, 6.858], [4.733, 8.431, 4.354], [0.666, 6.712, 4.874], [0.446, 5.6, 0.986], [5.769, 10.072, 10.454], [5.578, 3.362, 7.715], [5.101, 2.546, 2.558], [7.41, 5.533, 3.894], [2.649, 5.456, 8.273], [0.454, 0.052, 4.285]], "O": [[6.687, 5.824, 10.355], [2.084, 4.802, 2.888], [0.124, 8.279, 3.165], [10.112, 4.04, 6.858], [2.237, 6.776, 10.469], [9.1, 4.67, 0.085], [0.471, 8.959, 5.953], [9.932, 5.129, 3.367], [1.546, 1.781, 6.105], [6.559, 8.127, 9.01], [6.922, 1.121, 1.54], [0.052, 0.105, 10.331], [2.794, 9.15, 1.075], [3.319, 3.786, 6.522], [2.246, 1.499, 9.734], [6.308, 7.038, 5.176], [6.745, 1.186, 6.649], [8.813, 10.021, 2.583], [7.26, 3.349, 9.444], [1.572, 4.119, 9.896], [1.332, 7.198, 7.49], [1.607, 0.911, 2.282], [7.115, 0.981, 4.091], [0.325, 2.639, 3.928], [5.315, 9.474, 6.407], [9.767, 8.653, 8.373], [0.207, 3.256, 1.629], [8.001, 10.397, 10.03], [7.434, 4.155, 6.153], [6.185, 9.4, 2.649], [8.306, 3.194, 2.729], [8.24, 5.523, 8.238], [4.251, 1.426, 6.15], [4.706, 7.67, 0.03], [9.274, 1.506, 5.755], [5.134, 0.716, 8.531], [4.227, 0.587, 1.775], [4.853, 4.825, 3.261], [3.038, 2.978, 1.302], [8.206, 7.336, 2.819], [1.507, 9.919, 8.24], [8.232, 9.722, 5.551], [4.012, 3.483, 9.417], [4.945, 6.005, 8.398], [3.602, 6.913, 2.243], [9.575, 8.173, 0.725], [10.516, 1.674, 8.355], [2.803, 9.733, 3.683], [3.104, 2.494, 4.057], [9.033, 6.232, 5.885], [3.097, 6.471, 4.666]], "Si": [[2.848, 10.393, 2.19], [3.425, 5.622, 3.308], [7.875, 0.728, 5.552], [0.995, 0.664, 9.13], [5.277, 0.417, 6.963], [2.71, 2.991, 10.244], [0.651, 8.68, 7.548], [7.833, 4.86, 9.695], [2.99, 2.422, 5.701], [7.249, 0.038, 2.738], [8.733, 4.888, 6.776], [5.717, 6.859, 9.528], [9.272, 8.395, 2.318], [3.261, 7.615, 0.814], [9.847, 3.528, 3.023]]}}, "run_times": ["a learned potential's quench at 7 K/ps in LAMMPS, 4 melts to a run, 4 runs (398 atoms): 3,718 to 3,807 s each on 4 vCPUs (AMD EPYC).", "a learned potential's quench of 6 small cells in LAMMPS (77 atoms): 210 s on 4 vCPUs (AMD EPYC).", "r²SCAN relaxation, 6 runs (77 to 82 atoms): 32 to 75 s each on 16 vCPUs (AMD EPYC, Intel Xeon).", "r²SCAN single point, 6 runs (77 to 82 atoms): 7 to 32 s each on 16 vCPUs (AMD EPYC, Intel Xeon).", "HSE06 single point, 6 runs (77 to 82 atoms): 51 to 130 s each on 16 vCPUs (AMD EPYC, Intel Xeon)."]}